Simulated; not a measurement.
{"material": "Pnma BaCeO₃(010) on I-4 ZnAl₂Te₄(100)", "family": "junctions of semiconductors and insulators", "design": {"substrate": "ZnAl2Te4", "film": "BaCeO3", "fit": 1}, "method": "One abrupt interface between two stoichiometric slabs in vacuum, at 0 K, with the film strained to the substrate. Indices are on the axes of each space group's standard setting. Each crystal was relaxed beforehand in r²SCAN+rVV10 in VASP. The learned potential PET-MAD ranked its faces and endings, and with D3 chose the arrangement, and but for magnetic metals and some other magnets set the film's thinning and inner displacements and each slab's far face, which DFT holds as they are. r²SCAN+rVV10 in our DFT code (PAW, 480 eV, dipole correction) relaxed up to 6 Å on each side of the interface, and the same atoms of each slab alone, for up to three pairs of endings. The values are those of the pair with the highest work of separation less the cost of its two cuts, which is the potential's less what the bare slabs gain in DFT. Band edges are those of the unstrained bulk crystals in HSE06, plus any spin–orbit shift from r²SCAN in VASP, lined up by the atoms' potentials in each slab's middle, and followed to the interface along any field there.", "check_against_measurements": {"summary": "The valence offsets were compared with published measurements on 103 pairs, whatever face was measured, and the conduction offsets on 40, many of them derived from measured gaps. They were 0.91 and 0.93 eV off (root mean square). Half of the valence offsets were within 0.38 eV, but 19 missed by over 1 eV, and the worst by 3.9 eV. Sorted afterwards, those with a face that is said to be made neutral by a partly filled plane, or with a warning of a field, did no better than predicting no change, and those with a gap of over 6 eV were about 1.2 eV off. The work and the dipole are unchecked. About a fifth of the library was added after this comparison: most of its magnets, ordered alloys and semimetals, every crystal of over 24 atoms, and those with Pr, Nd or a noble gas.", "properties": {"valence offset": {"bar": "missed, with a mean error in a change of 0.92 eV, against a bar of 0.35 and 1.76 for predicting no change", "least_change_taken_as_resolved": "0.95 eV"}, "conduction offset": {"bar": "missed, with a mean error in a change of 0.70 eV, against a bar of 0.35 and 1.42 for predicting no change", "least_change_taken_as_resolved": "0.95 eV"}}}, "known_limit": "Our DFT code often warns that a k-mesh, which is shifted off Γ, lacks the crystal's symmetry. For 107 bulk crystals with that warning, the HSE06 gaps were within 0.1 eV of VASP's. Its effect on the slabs is untested.", "warnings": ["Nothing tests how far the two crystals would react in time, or whether this interface could be grown. Other faces, endings or oxygen contents can give very different values."], "caution": "Some of these results are doubtful; see the notes after them.", "substrate": {"formula": "ZnAl2Te4", "space_group": "I-4", "lattice_lengths_A": [6.006, 6.006, 11.836], "face": "(100)", "cells_in_the_ending": 1, "outer_planes_before_relaxing": "Te₂, ZnAl₂ at 1.6 Å (the cut goes through a plane of Te₄, and leaves it partly filled, with Te₂)", "on_the_relaxed_bare_face": "each element's outermost atom lies at a depth of 0.0 Å for Te, 1.5 Å for Al and 2.0 Å for Zn", "hse06_gap_eV": 2.2, "r2scan_rvv10_gap_without_spin_orbit_coupling_eV": 2.06, "spin_orbit_coupling_included": true, "bare_ionisation_energy_eV": 6.1, "bare_electron_affinity_eV": 3.9}, "film": {"formula": "BaCeO3", "space_group": "Pnma", "lattice_lengths_A": [6.209, 8.765, 6.233], "face": "(010)", "cells_in_the_ending": 1, "outer_planes_before_relaxing": "O₂, Ce₂ at 0.4 Å, O₂ at 0.7 Å, Ba₂O₂ at 2.6 Å", "on_the_relaxed_bare_face": "each element's outermost atom lies at a depth of 0.0 Å for O, 0.1 Å for Ce and 2.3 Å for Ba", "note": "The lattice lengths are the unstrained crystal's, and the bare levels the strained film's.", "hse06_gap_eV": 3.9, "r2scan_rvv10_gap_without_spin_orbit_coupling_eV": 2.53, "spin_orbit_coupling_included": true, "bare_ionisation_energy_eV": 4.55, "bare_electron_affinity_eV": 0.65}, "fit": "2 cells of BaCeO₃(010) on 1 of ZnAl₂Te₄(100), with [001] along [010], in 71.1 Å² and 142 atoms; the film is strained by −3.6% and −4.7% in the plane and +4.2% along its normal", "values": {"valence_offset_eV": 1.24, "conduction_offset_eV": 2.94, "work_of_separation_J_per_m2": 0.25, "shortest_distance_across_A": 3.03, "interface_dipole_eV": -0.31, "alignment": "staggered (type II), with the lower conduction edge in ZnAl₂Te₄ and the higher valence edge in BaCeO₃"}, "standard_errors": {}, "definitions": {"valence_offset_eV": "The film's valence edge less the substrate's.", "conduction_offset_eV": "The film's conduction edge less the substrate's.", "work_of_separation_J_per_m2": "The energy to part the interface into two relaxed slabs, with the film still strained.", "shortest_distance_across_A": "The shortest distance between an atom of the substrate and one of the film.", "interface_dipole_eV": "How far joining raises the film's levels against the substrate's, from where a common vacuum level puts them."}, "search": ["the learned potential PET-MAD, with D3's dispersion, relaxed 64 placings of 2 pairs of endings, and has a work of separation of 0.49 J/m² for this one", "ZnAl₂Te₄ ends, before relaxing and in one cell of its face, in Te₂, ZnAl₂ at 1.6 Å (the cut goes through a plane of Te₄, and leaves it partly filled, with Te₂)", "BaCeO₃ ends, before relaxing and in one cell of its face, in O₂, Ce₂ at 0.4 Å, O₂ at 0.7 Å, Ba₂O₂ at 2.6 Å"], "other_endings": ["in the same DFT with BaCeO₃ ending in Ba₂O₂, O₂ at 1.8 Å, Ce₂ at 2.2 Å, O₂ at 2.6 Å, which ranks 0.04 J/m² behind: valence offset +1.13 eV, conduction offset +2.84 eV, dipole −0.71 eV and work of separation 0.24 J/m², with a bare ionisation energy of 4.26 eV for BaCeO₃ and O–Te nearest across (its joined cell's furthest atom, of Al, moved 0.80 Å; less sure, for a slab that may have changed form)"], "bonding": "shortest distance across 3.03 Å (O–Te, the film's atom first); contacts within 1.17 times their covalent radii and 0.7 Å of both atoms' shortest: Ce–Te 5.6 per nm² at 3.54–3.61 Å", "structure": {"cell_A": [[6.006, 0.0, 0.0], [0.0, 11.836, 0.0], [0.0, 0.0, 56.0]], "symbols": "Te Te Zn Al Al Te Te Te Te Zn Al Al Te Te Te Te Zn Al Al Te Te Te Te Zn Al Al Te Te Te Te Zn Al Al Te Te Te Te Zn Al Al Te Te Ba Ba O O O O Ce Ce O O Ba Ba O O O O Ce Ce O O Ba Ba O O O O Ce Ce O O Ba Ba O O O O Ce Ce O O Ba Ba O O O O Ce Ce O O Ba Ba O O O O Ce Ce O O Ba Ba O O O O Ce Ce O O Ba Ba O O O O Ce Ce O O Ba Ba O O O O Ce Ce O O Ba Ba O O O O Ce Ce O O", "substrate_atoms": 42, "positions_from_the_learned_potential_A": [[4.56, 7.34, 7.14], [1.44, 10.41, 7.22], [3.4, 6.43, 9.16], [2.59, 11.36, 9.23], [5.97, 8.82, 8.64], [1.43, 1.6, 10.24], [4.59, 4.35, 10.27], [4.51, 10.21, 10.46], [1.48, 7.56, 10.47], [6.0, 0.03, 11.88], [0.01, 5.9, 11.87], [3.02, 2.97, 11.87], [4.44, 7.49, 13.28], [1.59, 10.27, 13.3], [1.41, 4.35, 13.44], [4.57, 1.57, 13.46], [3.0, 5.92, 14.87], [3.0, 0.0, 14.87], [0.0, 8.88, 14.87], [1.43, 1.57, 16.28], [4.59, 4.35, 16.3], [4.42, 10.27, 16.44], [1.57, 7.49, 16.46], [0.0, 0.0, 17.87], [0.0, 5.92, 17.87], [3.0, 2.96, 17.87], [4.44, 7.49, 19.29], [1.59, 10.27, 19.31], [1.41, 4.35, 19.44], [4.57, 1.57, 19.46], [2.96, 5.97, 20.81], [3.02, 11.81, 20.83], [6.0, 8.88, 20.86], [1.54, 1.62, 22.27], [4.48, 4.31, 22.25], [4.39, 10.23, 22.48], [1.59, 7.56, 22.53], [5.68, 0.39, 23.51], [0.35, 5.51, 23.44], [3.05, 2.89, 24.01], [1.53, 4.46, 25.43], [4.5, 1.43, 25.52], [5.95, 6.25, 48.86], [2.74, 9.21, 48.86], [0.19, 8.89, 48.83], [2.48, 0.01, 48.83], [3.92, 7.97, 46.96], [4.76, 10.93, 46.95], [2.86, 0.17, 46.64], [5.82, 9.04, 46.64], [1.77, 10.07, 46.43], [0.9, 7.11, 46.43], [5.87, 0.03, 44.32], [2.81, 8.91, 44.33], [5.47, 9.12, 44.33], [3.21, 6.17, 44.34], [1.06, 7.29, 42.4], [1.61, 10.26, 42.41], [5.84, 9.05, 42.04], [2.84, 0.17, 42.04], [4.62, 10.81, 41.69], [4.06, 7.85, 41.67], [5.8, 6.24, 39.76], [2.87, 9.2, 39.76], [0.24, 8.98, 39.75], [2.41, 0.08, 39.75], [4.06, 7.85, 37.85], [4.62, 10.81, 37.83], [2.84, 0.17, 37.47], [5.84, 9.05, 37.47], [1.61, 10.25, 37.1], [1.05, 7.28, 37.12], [5.88, 0.03, 35.19], [2.8, 8.9, 35.19], [5.43, 9.11, 35.19], [3.26, 6.19, 35.19], [1.06, 7.29, 33.26], [1.61, 10.26, 33.28], [5.82, 9.05, 32.9], [2.86, 0.17, 32.9], [4.76, 10.94, 32.72], [3.93, 8.0, 32.71], [5.86, 6.1, 30.55], [2.82, 9.07, 30.53], [0.08, 9.05, 30.64], [2.58, 0.11, 30.67], [4.41, 7.51, 28.71], [4.26, 10.49, 28.76], [2.86, 0.22, 28.36], [5.85, 9.08, 28.37], [1.21, 10.7, 28.4], [1.47, 7.71, 28.46], [5.95, 0.33, 48.86], [2.74, 3.3, 48.86], [0.19, 2.97, 48.83], [2.48, 5.92, 48.83], [3.92, 2.05, 46.96], [4.76, 5.01, 46.95], [2.86, 6.08, 46.64], [5.82, 3.12, 46.64], [1.77, 4.15, 46.43], [0.9, 1.2, 46.43], [5.87, 5.95, 44.32], [2.81, 2.99, 44.33], [5.47, 3.2, 44.33], [3.21, 0.25, 44.34], [1.06, 1.38, 42.4], [1.61, 4.34, 42.41], [5.84, 3.13, 42.04], [2.84, 6.09, 42.04], [4.62, 4.89, 41.69], [4.06, 1.93, 41.67], [5.8, 0.32, 39.76], [2.87, 3.28, 39.76], [0.24, 3.07, 39.75], [2.41, 5.99, 39.75], [4.06, 1.93, 37.85], [4.62, 4.89, 37.83], [2.84, 6.09, 37.47], [5.84, 3.13, 37.47], [1.61, 4.33, 37.1], [1.05, 1.37, 37.12], [5.88, 5.94, 35.19], [2.8, 2.99, 35.19], [5.43, 3.2, 35.19], [3.26, 0.27, 35.19], [1.06, 1.38, 33.26], [1.61, 4.34, 33.28], [5.81, 3.13, 32.9], [2.87, 6.09, 32.9], [4.75, 5.05, 32.73], [3.92, 2.06, 32.72], [5.88, 0.21, 30.56], [2.79, 3.18, 30.56], [0.05, 3.14, 30.72], [2.64, 6.13, 30.67], [4.38, 1.64, 28.93], [4.28, 4.56, 28.77], [2.83, 6.1, 28.35], [5.83, 3.14, 28.35], [1.22, 4.73, 28.68], [1.44, 1.8, 28.57]], "relaxed_positions_A": [[4.56, 7.34, 7.14], [1.44, 10.41, 7.22], [3.4, 6.43, 9.16], [2.59, 11.36, 9.23], [5.97, 8.82, 8.64], [1.43, 1.6, 10.24], [4.59, 4.35, 10.27], [4.51, 10.21, 10.46], [1.48, 7.56, 10.47], [6.0, 0.03, 11.88], [0.01, 5.9, 11.87], [3.02, 2.97, 11.87], [4.44, 7.49, 13.28], [1.59, 10.27, 13.3], [1.41, 4.35, 13.44], [4.57, 1.57, 13.46], [3.0, 5.92, 14.87], [3.0, 0.0, 14.87], [0.0, 8.88, 14.87], [1.43, 1.57, 16.28], [4.59, 4.35, 16.3], [4.42, 10.27, 16.44], [1.57, 7.49, 16.46], [0.0, 0.0, 17.87], [0.0, 5.92, 17.87], [3.0, 2.96, 17.87], [4.44, 7.49, 19.29], [1.59, 10.27, 19.31], [1.41, 4.35, 19.44], [4.57, 1.57, 19.46], [3.01, 5.95, 20.87], [3.01, 11.81, 20.88], [6.01, 8.88, 20.88], [1.55, 1.62, 22.27], [4.49, 4.3, 22.3], [4.43, 10.25, 22.48], [1.58, 7.52, 22.52], [5.66, 0.48, 23.57], [0.46, 5.39, 23.49], [3.04, 2.89, 24.1], [1.54, 4.45, 25.55], [4.5, 1.41, 25.58], [5.93, 6.2, 48.91], [2.71, 9.17, 48.91], [0.16, 8.85, 48.88], [2.45, -0.04, 48.88], [3.9, 7.92, 47.0], [4.73, 10.89, 47.0], [2.83, 0.12, 46.68], [5.8, 9.0, 46.69], [1.75, 10.02, 46.47], [0.88, 7.07, 46.47], [5.84, -0.02, 44.37], [2.79, 8.86, 44.37], [5.45, 9.07, 44.38], [3.18, 6.12, 44.38], [1.04, 7.25, 42.44], [1.59, 10.21, 42.46], [5.81, 9.0, 42.08], [2.81, 0.13, 42.08], [4.6, 10.77, 41.73], [4.04, 7.8, 41.71], [5.77, 6.2, 39.8], [2.85, 9.15, 39.8], [0.22, 8.94, 39.8], [2.39, 0.03, 39.8], [4.04, 7.8, 37.89], [4.59, 10.76, 37.87], [2.81, 0.13, 37.52], [5.81, 9.0, 37.52], [1.59, 10.21, 37.14], [1.03, 7.24, 37.17], [5.86, -0.02, 35.23], [2.78, 8.86, 35.23], [5.4, 9.07, 35.23], [3.24, 6.14, 35.23], [1.04, 7.25, 33.31], [1.59, 10.21, 33.33], [5.8, 9.01, 32.98], [2.83, 0.14, 32.97], [4.67, 10.86, 32.7], [3.95, 7.92, 32.7], [5.82, 6.12, 30.65], [2.82, 9.07, 30.65], [0.13, 9.07, 30.64], [2.47, 0.15, 30.66], [4.52, 7.46, 28.76], [4.14, 10.42, 28.79], [2.78, 0.23, 28.45], [5.85, 9.13, 28.44], [0.98, 10.93, 28.28], [1.63, 7.95, 28.31], [5.93, 0.29, 48.91], [2.71, 3.25, 48.91], [0.16, 2.93, 48.88], [2.45, 5.88, 48.88], [3.9, 2.01, 47.0], [4.73, 4.97, 47.0], [2.83, 6.04, 46.68], [5.8, 3.08, 46.69], [1.75, 4.11, 46.47], [0.88, 1.15, 46.47], [5.84, 5.9, 44.37], [2.79, 2.94, 44.37], [5.45, 3.15, 44.38], [3.18, 0.2, 44.38], [1.04, 1.33, 42.44], [1.59, 4.29, 42.46], [5.81, 3.09, 42.08], [2.81, 6.04, 42.08], [4.6, 4.85, 41.73], [4.04, 1.88, 41.71], [5.77, 0.28, 39.8], [2.85, 3.23, 39.8], [0.22, 3.02, 39.8], [2.39, 5.95, 39.8], [4.04, 1.88, 37.89], [4.59, 4.85, 37.87], [2.81, 6.05, 37.52], [5.81, 3.09, 37.52], [1.59, 4.29, 37.14], [1.03, 1.32, 37.17], [5.86, 5.9, 35.23], [2.78, 2.94, 35.23], [5.4, 3.15, 35.23], [3.24, 0.22, 35.23], [1.04, 1.33, 33.31], [1.59, 4.29, 33.33], [5.8, 3.09, 32.97], [2.84, 6.05, 32.98], [4.68, 4.96, 32.7], [3.95, 1.99, 32.67], [5.81, 0.19, 30.67], [2.8, 3.17, 30.62], [0.12, 3.15, 30.67], [2.55, 6.15, 30.66], [4.44, 1.56, 28.92], [4.14, 4.5, 28.73], [2.8, 6.17, 28.45], [5.82, 3.17, 28.45], [1.02, 4.97, 28.49], [1.62, 2.04, 28.31]], "largest_force_eV_per_A": 0.038}, "notes_on_the_results": {"warnings": ["ZnAl₂Te₄'s bare levels, and so the dipole, are those of its partly filled plane, and may be far from a real surface's. So may the line-up, where the crystals hardly bond.", "In the slab of BaCeO₃, the elements' potentials have shifted from the bulk's by amounts that differ by 0.37 eV, and their mean places its edges.", "In the joined cell, through much of the slab of BaCeO₃, some distances between neighbours have changed by about 0.3 Å beyond any strain, so it may no longer have the structure that is named."]}, "run_times": ["structure search with the learned potential PET-MAD and D3 (142 atoms): 661 s on 16 vCPUs (AMD EPYC).", "r²SCAN+rVV10 potentials and edges of a bulk crystal in our DFT code (7 atoms): 11 s on 16 vCPUs (Intel Xeon).", "HSE06 band edges of a bulk crystal in our DFT code (7 atoms): 9 s on 16 vCPUs (AMD EPYC).", "r²SCAN+rVV10 potentials and edges of a bulk crystal in our DFT code (20 atoms): 60 s on 16 vCPUs (Intel Xeon).", "HSE06 band edges of a bulk crystal in our DFT code (20 atoms): 95 s on 60 vCPUs (AMD EPYC).", "r²SCAN+rVV10 relaxation of a slab in our DFT code, 5 runs (100 to 142 atoms): 2,271 to 15,624 s each on 16 vCPUs (AMD EPYC).", "r²SCAN+rVV10 single point of a slab in our DFT code, 4 runs (100 to 142 atoms): 487 to 2,938 s each on 16 vCPUs (AMD EPYC).", "r²SCAN+rVV10 relaxation of a slab in our DFT code (42 atoms): 72 s on 16 vCPUs (AMD EPYC).", "r²SCAN+rVV10 single point of a slab in our DFT code (42 atoms): 19 s on 16 vCPUs (AMD EPYC)."]}